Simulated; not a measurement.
{"formula": "RaSrBiCmO6", "space_group": "P-1", "property": "Bader charges", "method": {"name": "r²SCAN, with Bader's analysis of the density", "program": "our DFT code", "known_error": "In our tests on over 100 crystals, our DFT code's and VASP's mean charges of an element differed by 0.01 e in the median, and by about 0.3 e at most, in perchlorates, where our DFT code's match a calculation with all the electrons."}, "notes": ["A Bader charge is not an oxidation state: in a salt it's usually smaller, and in an alloy it also counts how the atoms share the space.", "Our own script averages the atoms' charges, and gives any maximum of the density on a bond between two like atoms of a non-metal or metalloid to those atoms.", "The values leave out spin–orbit coupling.", "The remaining notes are on the crystal's structure and ground state.", "Nearly all the compounds of Cm and Ra from which the hull is built are copies of like elements' compounds, so a missing competing phase is likelier than usual.", "The ground state's band edges weren't searched for again with spin–orbit coupling, so its gap with that may be too wide. The ground state's two gaps alone don't show whether spin–orbit coupling has inverted the bands.", "With spin–orbit coupling a gap in r²SCAN is usually too narrow, unless the bands are inverted, so it needn't be nearer the real one than the gap without.", "r²SCAN can choose the wrong magnetic order, or give one to a crystal that really has none."], "values": {"mean_charges_e": {"Ra": 1.61, "Sr": 1.64, "Bi": 2.52, "Cm": 2.1, "O": -1.31}, "mean_basin_volumes_Å3": {"Ra": 25.9, "Sr": 18.2, "Bi": 12.7, "Cm": 16.5, "O": 15.0}}, "structure": {"cell": {"a": 6.128, "b": 6.137, "c": 8.681, "alpha": 90.21, "beta": 90.11, "gamma": 89.79}, "sites": [["Ra", "2i", 0.0061, 0.5148, 0.2498], ["Sr", "2i", 0.5023, 0.0233, 0.2511], ["Bi", "1a", 0, 0, 0], ["Bi", "1h", 0.5, 0.5, 0.5], ["Cm", "1b", 0, 0, 0.5], ["Cm", "1e", 0.5, 0.5, 0], ["O", "2i", 0.0766, -0.0212, 0.7609], ["O", "2i", 0.2104, 0.2703, 0.0169], ["O", "2i", 0.2279, 0.291, 0.4865], ["O", "2i", 0.2758, 0.7984, 0.0497], ["O", "2i", 0.3025, 0.7797, 0.4526], ["O", "2i", 0.4529, 0.5547, 0.7394]], "relaxed_in": "r²SCAN", "starting_structure": "a guess, made by putting other elements into another crystal's structure, with its cell estimated from like compounds, by learned potentials and a fit to DFT's volumes"}, "ground_state": {"method": "r²SCAN", "program": "our DFT code", "energy_above_hull_meV_per_atom": 26, "magnetic_order": "antiferromagnetic"}, "notes_on_the_results": {"notes": ["The remaining notes are on the crystal's structure and ground state.", "At its size, the gap in r²SCAN is typically 20 to 40% too narrow, by our tests, and can be under half the real one."]}, "run_times": {"this_property": ["Our DFT code, r²SCAN single point with Bader charges (40 atoms, 54 k-points, spin-polarised): 1.9 min on 16 vCPUs (Intel Xeon)."]}}